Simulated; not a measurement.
{"material": "P-42₁m BaS₃(001) on P4₂/mnm SnO₂(100)", "family": "junctions of semiconductors and insulators", "design": {"substrate": "SnO2", "film": "BaS3", "fit": 1}, "method": "One abrupt interface between two stoichiometric slabs in vacuum, at 0 K, with the film strained to the substrate. Indices are on the axes of each space group's standard setting. Each crystal was relaxed beforehand in r²SCAN+rVV10 in VASP. The learned potential PET-MAD ranked its faces and endings, and with D3 chose the arrangement, and but for magnetic metals and some other magnets set the film's thinning and inner displacements and each slab's far face, which DFT holds as they are. r²SCAN+rVV10 in our DFT code (PAW, 480 eV, dipole correction) relaxed up to 6 Å on each side of the interface, and the same atoms of each slab alone, for up to three pairs of endings. The values are those of the pair with the highest work of separation less the cost of its two cuts, which is the potential's. A further search with PET-MAD and D3 then tried the film's other turns and mirror images, with the endings that had ranked first. The best placing of each was relaxed in the same way. They're ranked against single points of the first search's leading pair on that build, whose relaxed bare substrate they use where they share it. Another orientation is ranked by its joined cell's energy, as far as that holds with and without the change in the bare film's. A lead of under 0.05 J/m² counts as a tie, or under 0.2 where a cell has rearranged. Band edges are those of the unstrained bulk crystals in HSE06, plus any spin–orbit shift, lined up by the atoms' potentials in each slab's middle, and followed to the interface along any field there. The spin–orbit shifts of SnO₂ and BaS₃ are from r²SCAN in VASP.", "check_against_measurements": {"summary": "The valence offsets were compared with published measurements on 103 pairs, whatever face was measured, and the conduction offsets on 40, many of them derived from measured gaps. They were 0.91 and 0.93 eV off (root mean square). Half of the valence offsets were within 0.38 eV, but 19 missed by over 1 eV, and the worst by 3.9 eV. Sorted afterwards, those with a face that is said to be made neutral by a partly filled plane, or with a warning of a field, did no better than predicting no change, and those with a gap of over 6 eV were about 1.2 eV off. The work and the dipole are unchecked. About a fifth of the library was added after this comparison: most of its magnets, ordered alloys and semimetals, every crystal of over 24 atoms, and those with Pr, Nd or a noble gas.", "properties": {"valence offset": {"bar": "missed, with a mean error in a change of 0.92 eV, against a bar of 0.35 and 1.76 for predicting no change", "least_change_taken_as_resolved": "0.95 eV"}, "conduction offset": {"bar": "missed, with a mean error in a change of 0.70 eV, against a bar of 0.35 and 1.42 for predicting no change", "least_change_taken_as_resolved": "0.95 eV"}}}, "warnings": ["Nothing tests how far the two crystals would react in time, or whether this interface could be grown. Other faces, endings or oxygen contents can give very different values."], "caution": "Some of these results are doubtful; see the notes after them.", "substrate": {"formula": "SnO2", "space_group": "P4_2/mnm", "lattice_lengths_A": [4.752, 4.752, 3.205], "face": "(100)", "cells_in_the_ending": 1, "outer_planes_before_relaxing": "O, Sn at 0.9 Å, O at 1.8 Å, O at 2.4 Å", "on_the_relaxed_bare_face": "each element's outermost atom lies at a depth of 0.0 Å for O and 1.0 Å for Sn", "hse06_gap_eV": 2.85, "r2scan_rvv10_gap_without_spin_orbit_coupling_eV": 1.76, "spin_orbit_coupling_included": true, "bare_ionisation_energy_eV": 9.25, "bare_electron_affinity_eV": 6.39}, "film": {"formula": "BaS3", "space_group": "P-42_1m", "lattice_lengths_A": [6.869, 6.869, 4.164], "face": "(001)", "cells_in_the_ending": 1, "outer_planes_before_relaxing": "S₂, S at 1.1 Å, Ba₂ at 2.0 Å, S at 2.9 Å (the cut goes through a plane of S₄, and leaves it partly filled, with S₂)", "on_the_relaxed_bare_face": "each element's outermost atom lies at a depth of 0.0 Å for S and 1.9 Å for Ba", "note": "The lattice lengths are the unstrained crystal's, and the bare levels the strained film's.", "hse06_gap_eV": 2.45, "r2scan_rvv10_gap_without_spin_orbit_coupling_eV": 1.77, "spin_orbit_coupling_included": true, "bare_ionisation_energy_eV": 6.53, "bare_electron_affinity_eV": 4.08}, "fit": "2 cells of BaS₃(001) on 6 of SnO₂(100), with [1-10] along [010], in 91.4 Å² and 224 atoms; the film is strained by −1.0% and −2.2% in the plane and +1.4% along its normal", "values": {"valence_offset_eV": 1.97, "conduction_offset_eV": 1.57, "work_of_separation_J_per_m2": 0.94, "shortest_distance_across_A": 2.61, "interface_dipole_eV": -0.74, "alignment": "staggered (type II), with the lower conduction edge in SnO₂ and the higher valence edge in BaS₃"}, "standard_errors": {}, "definitions": {"valence_offset_eV": "The film's valence edge less the substrate's.", "conduction_offset_eV": "The film's conduction edge less the substrate's.", "work_of_separation_J_per_m2": "The energy to part the interface into two relaxed slabs, with the film still strained.", "shortest_distance_across_A": "The shortest distance between an atom of the substrate and one of the film.", "interface_dipole_eV": "How far joining raises the film's levels against the substrate's, from where a common vacuum level puts them."}, "search": ["the learned potential PET-MAD, with D3's dispersion, relaxed 32 placings in its first search and 32 more in its further one, and has a work of separation of 0.89 J/m² for the reported placing", "SnO₂ ends, before relaxing and in one cell of its face, in O, Sn at 0.9 Å, O at 1.8 Å, O at 2.4 Å", "BaS₃ ends, before relaxing and in one cell of its face, in S₂, S at 1.1 Å, Ba₂ at 2.0 Å, S at 2.9 Å (the cut goes through a plane of S₄, and leaves it partly filled, with S₂)"], "other_endings": ["in the same functional, on the earlier build, with the film's [110] along the substrate's [010], which ranks 0.34 J/m² behind: valence offset +2.76 eV, conduction offset +2.36 eV, dipole +0.00 eV and work of separation 0.60 J/m², with S–O nearest across (its joined cell's furthest atom, of S, moved 1.74 Å; less sure, for a field in a slab, charge in r²SCAN's own bands, a rearranged joined cell and the start of a reaction or of mixing)"], "bonding": "shortest distance across 2.61 Å (S–Sn, the film's atom first); contacts within 1.17 times their covalent radii and 0.7 Å of both atoms' shortest: S–Sn 4.4 per nm² at 2.61–2.62 Å, Ba–O 6.6 per nm² at 2.63–3.29 Å", "structure": {"cell_A": [[0.0, 9.504, 0.0], [-9.614, 0.0, 0.0], [0.0, 0.0, 53.76]], "symbols": "O Sn O O Sn O O Sn O O Sn O O Sn O O Sn O O Sn O O Sn O O Sn O O Sn O O Sn O O Sn O O Sn O O Sn O O Sn O O Sn O O Sn O O Sn O O Sn O O Sn O O Sn O O Sn O O Sn O O Sn O O Sn O O Sn O O Sn O O Sn O O Sn O O Sn O O Sn O O Sn O O Sn O O Sn O O Sn O O Sn O O Sn O O Sn O O Sn O O Sn O O Sn O O Sn O O Sn O O Sn O O Sn O O Sn O O Sn O O Sn O S S S Ba Ba S S S S S S Ba Ba S S S S S S Ba Ba S S S S S S Ba Ba S S S S S S Ba Ba S S S S S S Ba Ba S S S S S S Ba Ba S S S S S S Ba Ba S S S S S S Ba Ba S S S S S S Ba Ba S S S", "substrate_atoms": 144, "positions_from_the_learned_potential_A": [[-6.41, 1.73, 6.75], [-4.81, 2.32, 7.78], [-6.41, 3.43, 8.64], [-4.81, 0.97, 9.3], [-6.41, 0.01, 10.19], [-4.81, 3.82, 11.09], [-6.41, 1.45, 11.64], [-4.81, 2.38, 12.56], [-6.41, 3.3, 13.48], [-4.81, 0.92, 14.01], [-6.41, 0.0, 14.93], [-4.81, 3.83, 15.86], [-6.41, 1.45, 16.39], [-4.81, 2.38, 17.31], [-6.41, 3.3, 18.23], [-4.81, 0.92, 18.76], [-6.41, 0.0, 19.69], [-4.81, 3.86, 20.64], [-6.39, 1.47, 21.14], [-4.81, 2.41, 22.08], [-6.44, 3.3, 23.03], [-4.81, 0.97, 23.53], [-6.42, 9.49, 24.49], [-4.78, 3.94, 25.48], [-6.41, 6.48, 6.75], [-4.81, 7.07, 7.78], [-6.41, 8.18, 8.64], [-4.81, 5.72, 9.3], [-6.41, 4.76, 10.19], [-4.81, 8.57, 11.09], [-6.41, 6.2, 11.64], [-4.81, 7.13, 12.56], [-6.41, 8.05, 13.48], [-4.81, 5.68, 14.01], [-6.41, 4.75, 14.93], [-4.81, 8.58, 15.86], [-6.41, 6.2, 16.39], [-4.81, 7.13, 17.31], [-6.41, 8.05, 18.23], [-4.81, 5.68, 18.76], [-6.41, 4.75, 19.69], [-4.81, 8.59, 20.62], [-6.43, 6.22, 21.14], [-4.82, 7.11, 22.03], [-6.38, 8.05, 23.03], [-4.81, 5.7, 23.52], [-6.4, 4.73, 24.49], [-4.73, 9.01, 25.62], [-3.21, 1.73, 6.75], [-1.6, 2.32, 7.78], [-3.2, 3.43, 8.64], [-1.6, 0.97, 9.3], [-3.21, 0.01, 10.19], [-1.6, 3.82, 11.09], [-3.2, 1.45, 11.64], [-1.6, 2.38, 12.56], [-3.2, 3.3, 13.48], [-1.6, 0.92, 14.01], [-3.2, 0.0, 14.93], [-1.6, 3.83, 15.86], [-3.2, 1.45, 16.39], [-1.6, 2.38, 17.31], [-3.2, 3.3, 18.23], [-1.6, 0.92, 18.76], [-3.2, 0.0, 19.69], [-1.6, 3.84, 20.63], [-3.22, 1.46, 21.15], [-1.62, 2.37, 22.04], [-3.19, 3.32, 22.99], [-1.64, 0.99, 23.56], [-3.22, 9.43, 24.37], [-1.57, 4.04, 25.47], [-3.21, 6.48, 6.75], [-1.6, 7.07, 7.78], [-3.2, 8.18, 8.64], [-1.6, 5.72, 9.3], [-3.21, 4.76, 10.19], [-1.6, 8.57, 11.09], [-3.2, 6.2, 11.64], [-1.6, 7.13, 12.56], [-3.2, 8.05, 13.48], [-1.6, 5.68, 14.01], [-3.2, 4.75, 14.93], [-1.6, 8.58, 15.86], [-3.2, 6.2, 16.39], [-1.6, 7.13, 17.31], [-3.2, 8.05, 18.23], [-1.6, 5.68, 18.76], [-3.2, 4.75, 19.69], [-1.6, 8.6, 20.63], [-3.19, 6.2, 21.14], [-1.59, 7.12, 22.04], [-3.21, 8.01, 22.98], [-1.56, 5.74, 23.56], [-3.22, 4.75, 24.46], [-1.63, 8.79, 25.47], [-0.0, 1.73, 6.75], [-8.01, 2.32, 7.78], [-9.61, 3.43, 8.64], [-8.01, 0.97, 9.3], [-0.0, 0.01, 10.19], [-8.01, 3.82, 11.09], [-9.61, 1.45, 11.64], [-8.01, 2.38, 12.56], [0.0, 3.3, 13.48], [-8.01, 0.92, 14.01], [0.0, 0.0, 14.93], [-8.01, 3.83, 15.86], [0.0, 1.45, 16.39], [-8.01, 2.38, 17.31], [0.0, 3.3, 18.23], [-8.01, 0.92, 18.76], [0.0, 0.0, 19.69], [-8.01, 3.84, 20.62], [-0.01, 1.45, 21.15], [-8.0, 2.36, 22.03], [-9.61, 3.25, 22.98], [-8.01, 0.95, 23.52], [-9.6, 9.5, 24.46], [-8.08, 4.25, 25.62], [-0.0, 6.48, 6.75], [-8.01, 7.07, 7.78], [-9.61, 8.18, 8.64], [-8.01, 5.72, 9.3], [-0.0, 4.76, 10.19], [-8.01, 8.57, 11.09], [-9.61, 6.2, 11.64], [-8.01, 7.13, 12.56], [0.0, 8.05, 13.48], [-8.01, 5.68, 14.01], [0.0, 4.75, 14.93], [-8.01, 8.58, 15.86], [0.0, 6.2, 16.39], [-8.01, 7.13, 17.31], [0.0, 8.05, 18.23], [-8.01, 5.68, 18.76], [0.0, 4.75, 19.69], [-8.01, 8.61, 20.64], [-9.6, 6.21, 21.15], [-8.01, 7.16, 22.08], [-0.01, 8.07, 22.99], [-8.01, 5.72, 23.53], [-9.6, 4.68, 24.37], [-8.03, 8.69, 25.48], [-8.81, 4.74, 47.01], [-4.01, 3.41, 47.0], [-8.81, 6.45, 45.84], [-6.41, 8.83, 45.12], [-6.41, 4.08, 45.11], [-4.0, 6.46, 44.21], [-5.75, 6.46, 43.11], [-7.06, 1.7, 43.11], [-8.81, 4.71, 42.85], [-4.0, 3.44, 42.85], [-8.8, 6.45, 41.73], [-6.4, 8.83, 40.86], [-6.4, 4.08, 40.86], [-4.0, 6.46, 39.97], [-5.73, 6.45, 38.85], [-7.07, 1.7, 38.85], [-8.81, 4.73, 38.64], [-4.0, 3.43, 38.64], [-8.81, 6.45, 37.51], [-6.4, 8.83, 36.64], [-6.4, 4.08, 36.64], [-4.0, 6.46, 35.75], [-5.73, 6.45, 34.63], [-7.07, 1.7, 34.63], [-8.81, 4.73, 34.42], [-4.0, 3.43, 34.42], [-8.81, 6.45, 33.29], [-6.4, 8.83, 32.42], [-6.4, 4.08, 32.42], [-4.03, 6.45, 31.54], [-5.82, 6.47, 30.5], [-6.98, 1.71, 30.49], [-8.94, 4.71, 30.16], [-4.0, 3.44, 30.14], [-8.87, 6.45, 29.05], [-6.25, 8.87, 28.21], [-6.56, 4.12, 28.21], [-4.56, 6.32, 27.48], [-6.27, 6.56, 26.37], [-6.55, 1.81, 26.37], [-4.01, 9.49, 47.01], [-8.82, 8.16, 47.0], [-4.0, 1.7, 45.84], [-1.6, 4.08, 45.12], [-1.61, 8.84, 45.11], [-8.81, 1.7, 44.21], [-0.94, 1.71, 43.11], [-2.25, 6.45, 43.11], [-4.0, 9.46, 42.85], [-8.81, 8.19, 42.85], [-4.0, 1.7, 41.73], [-1.6, 4.08, 40.86], [-1.6, 8.83, 40.86], [-8.81, 1.7, 39.97], [-0.93, 1.7, 38.85], [-2.27, 6.45, 38.85], [-4.0, 9.48, 38.64], [-8.81, 8.18, 38.64], [-4.0, 1.7, 37.51], [-1.6, 4.08, 36.64], [-1.6, 8.83, 36.64], [-8.81, 1.7, 35.75], [-0.93, 1.7, 34.63], [-2.27, 6.45, 34.63], [-4.0, 9.48, 34.42], [-8.81, 8.18, 34.42], [-4.0, 1.7, 33.29], [-1.6, 4.08, 32.42], [-1.6, 8.83, 32.42], [-8.77, 1.7, 31.54], [-0.87, 1.7, 30.37], [-2.32, 6.45, 30.36], [-3.86, 9.47, 30.16], [-8.81, 8.19, 30.14], [-3.93, 1.7, 29.04], [-1.68, 4.09, 28.05], [-1.5, 8.84, 28.05], [-8.26, 1.57, 27.48], [-0.29, 1.81, 26.33], [-2.92, 6.57, 26.33]], "relaxed_positions_A": [[-6.41, 1.73, 6.75], [-4.81, 2.32, 7.78], [-6.41, 3.43, 8.64], [-4.81, 0.97, 9.3], [-6.41, 0.01, 10.19], [-4.81, 3.82, 11.09], [-6.41, 1.45, 11.64], [-4.81, 2.38, 12.56], [-6.41, 3.3, 13.48], [-4.81, 0.92, 14.01], [-6.41, 0.0, 14.93], [-4.81, 3.83, 15.86], [-6.41, 1.45, 16.39], [-4.81, 2.38, 17.31], [-6.41, 3.3, 18.23], [-4.81, 0.92, 18.76], [-6.41, 0.0, 19.69], [-4.81, 3.85, 20.62], [-6.39, 1.47, 21.13], [-4.81, 2.4, 22.08], [-6.44, 3.31, 23.01], [-4.81, 0.97, 23.53], [-6.41, 9.47, 24.5], [-4.78, 3.9, 25.43], [-6.41, 6.48, 6.75], [-4.81, 7.07, 7.78], [-6.41, 8.18, 8.64], [-4.81, 5.72, 9.3], [-6.41, 4.76, 10.19], [-4.81, 8.57, 11.09], [-6.41, 6.2, 11.64], [-4.81, 7.13, 12.56], [-6.41, 8.05, 13.48], [-4.81, 5.68, 14.01], [-6.41, 4.75, 14.93], [-4.81, 8.58, 15.86], [-6.41, 6.2, 16.39], [-4.81, 7.13, 17.31], [-6.41, 8.05, 18.23], [-4.81, 5.68, 18.76], [-6.41, 4.75, 19.69], [-4.81, 8.58, 20.6], [-6.43, 6.22, 21.13], [-4.82, 7.1, 22.04], [-6.38, 8.06, 23.01], [-4.82, 5.71, 23.53], [-6.41, 4.72, 24.5], [-4.72, 8.99, 25.6], [-3.21, 1.73, 6.75], [-1.6, 2.32, 7.78], [-3.2, 3.43, 8.64], [-1.6, 0.97, 9.3], [-3.21, 0.01, 10.19], [-1.6, 3.82, 11.09], [-3.2, 1.45, 11.64], [-1.6, 2.38, 12.56], [-3.2, 3.3, 13.48], [-1.6, 0.92, 14.01], [-3.2, 0.0, 14.93], [-1.6, 3.83, 15.86], [-3.2, 1.45, 16.39], [-1.6, 2.38, 17.31], [-3.2, 3.3, 18.23], [-1.6, 0.92, 18.76], [-3.2, 0.0, 19.69], [-1.6, 3.83, 20.61], [-3.22, 1.46, 21.13], [-1.62, 2.37, 22.04], [-3.19, 3.34, 22.96], [-1.64, 1.0, 23.55], [-3.21, 9.43, 24.37], [-1.58, 4.0, 25.42], [-3.21, 6.48, 6.75], [-1.6, 7.07, 7.78], [-3.2, 8.18, 8.64], [-1.6, 5.72, 9.3], [-3.21, 4.76, 10.19], [-1.6, 8.57, 11.09], [-3.2, 6.2, 11.64], [-1.6, 7.13, 12.56], [-3.2, 8.05, 13.48], [-1.6, 5.68, 14.01], [-3.2, 4.75, 14.93], [-1.6, 8.58, 15.86], [-3.2, 6.2, 16.39], [-1.6, 7.13, 17.31], [-3.2, 8.05, 18.23], [-1.6, 5.68, 18.76], [-3.2, 4.75, 19.69], [-1.61, 8.59, 20.61], [-3.2, 6.2, 21.13], [-1.59, 7.12, 22.04], [-3.21, 8.03, 22.95], [-1.56, 5.75, 23.55], [-3.22, 4.74, 24.45], [-1.62, 8.76, 25.42], [-0.0, 1.73, 6.75], [-8.01, 2.32, 7.78], [-9.61, 3.43, 8.64], [-8.01, 0.97, 9.3], [-0.0, 0.01, 10.19], [-8.01, 3.82, 11.09], [-9.61, 1.45, 11.64], [-8.01, 2.38, 12.56], [0.0, 3.3, 13.48], [-8.01, 0.92, 14.01], [0.0, 0.0, 14.93], [-8.01, 3.83, 15.86], [0.0, 1.45, 16.39], [-8.01, 2.38, 17.31], [0.0, 3.3, 18.23], [-8.01, 0.92, 18.76], [0.0, 0.0, 19.69], [-8.01, 3.82, 20.6], [-0.01, 1.45, 21.13], [-8.0, 2.35, 22.04], [-9.61, 3.27, 22.95], [-8.0, 0.96, 23.52], [-9.6, 9.5, 24.45], [-8.1, 4.24, 25.6], [-0.0, 6.48, 6.75], [-8.01, 7.07, 7.78], [-9.61, 8.18, 8.64], [-8.01, 5.72, 9.3], [-0.0, 4.76, 10.19], [-8.01, 8.57, 11.09], [-9.61, 6.2, 11.64], [-8.01, 7.13, 12.56], [0.0, 8.05, 13.48], [-8.01, 5.68, 14.01], [0.0, 4.75, 14.93], [-8.01, 8.58, 15.86], [0.0, 6.2, 16.39], [-8.01, 7.13, 17.31], [0.0, 8.05, 18.23], [-8.01, 5.68, 18.76], [0.0, 4.75, 19.69], [-8.01, 8.6, 20.62], [-9.6, 6.21, 21.13], [-8.01, 7.15, 22.08], [-0.01, 8.09, 22.96], [-8.01, 5.72, 23.52], [-9.61, 4.68, 24.37], [-8.04, 8.66, 25.43], [-8.81, 4.7, 46.98], [-4.01, 3.37, 46.97], [-8.81, 6.41, 45.81], [-6.41, 8.79, 45.08], [-6.41, 4.04, 45.08], [-4.0, 6.42, 44.18], [-5.75, 6.42, 43.07], [-7.06, 1.66, 43.08], [-8.81, 4.67, 42.82], [-4.0, 3.4, 42.82], [-8.8, 6.41, 41.7], [-6.41, 8.79, 40.83], [-6.41, 4.04, 40.83], [-4.0, 6.42, 39.94], [-5.74, 6.42, 38.81], [-7.07, 1.66, 38.81], [-8.81, 4.69, 38.61], [-4.0, 3.39, 38.61], [-8.81, 6.41, 37.48], [-6.41, 8.79, 36.61], [-6.41, 4.04, 36.61], [-4.0, 6.42, 35.72], [-5.74, 6.42, 34.59], [-7.07, 1.66, 34.59], [-8.81, 4.69, 34.39], [-4.0, 3.39, 34.39], [-8.81, 6.41, 33.26], [-6.41, 8.79, 32.39], [-6.41, 4.04, 32.39], [-4.03, 6.41, 31.52], [-5.82, 6.43, 30.48], [-6.99, 1.68, 30.48], [-8.93, 4.67, 30.14], [-4.0, 3.4, 30.11], [-8.87, 6.41, 29.01], [-6.26, 8.85, 28.19], [-6.55, 4.09, 28.19], [-4.54, 6.29, 27.5], [-6.24, 6.55, 26.36], [-6.58, 1.8, 26.36], [-4.01, 9.45, 46.98], [-8.82, 8.12, 46.97], [-4.0, 1.66, 45.81], [-1.6, 4.04, 45.08], [-1.61, 8.8, 45.08], [-8.81, 1.66, 44.18], [-0.94, 1.67, 43.07], [-2.25, 6.41, 43.08], [-4.0, 9.42, 42.82], [-8.81, 8.15, 42.82], [-4.0, 1.66, 41.7], [-1.6, 4.04, 40.83], [-1.6, 8.79, 40.83], [-8.81, 1.66, 39.94], [-0.93, 1.66, 38.81], [-2.27, 6.42, 38.81], [-4.0, 9.44, 38.61], [-8.81, 8.14, 38.61], [-4.0, 1.66, 37.48], [-1.6, 4.04, 36.61], [-1.6, 8.79, 36.61], [-8.81, 1.66, 35.72], [-0.93, 1.66, 34.59], [-2.27, 6.42, 34.59], [-4.0, 9.44, 34.39], [-8.81, 8.14, 34.39], [-4.0, 1.66, 33.26], [-1.6, 4.04, 32.39], [-1.6, 8.79, 32.39], [-8.78, 1.66, 31.52], [-0.87, 1.66, 30.33], [-2.32, 6.41, 30.33], [-3.88, 9.42, 30.13], [-8.81, 8.15, 30.11], [-3.94, 1.65, 29.0], [-1.68, 4.05, 28.04], [-1.51, 8.8, 28.04], [-8.27, 1.54, 27.5], [-0.29, 1.8, 26.33], [-2.91, 6.55, 26.33]], "largest_force_eV_per_A": 0.051}, "notes_on_the_results": {"warnings": ["BaS₃'s bare levels, and so the dipole, are those of its partly filled plane, and may be far from a real surface's. So may the line-up, where the crystals hardly bond.", "The comparison with measurements was made on an earlier build than this pair's runs, and wasn't repeated on theirs."]}, "run_times": ["structure search with the learned potential PET-MAD and D3 (224 atoms): 999 s on 16 vCPUs (AMD EPYC).", "r²SCAN+rVV10 potentials and edges of a bulk crystal in our DFT code, 2 runs (6 to 8 atoms): 6 to 10 s each on 16 vCPUs (Intel Xeon).", "HSE06 band edges of a bulk crystal in our DFT code, 2 runs (6 to 8 atoms): 5 to 15 s each on 16 vCPUs (AMD EPYC, Intel Xeon).", "r²SCAN+rVV10 relaxation of a slab in our DFT code, 3 runs (80 to 224 atoms): 53 to 919 s each on 16 vCPUs (AMD EPYC).", "r²SCAN+rVV10 single point of a slab in our DFT code, 3 runs (80 to 224 atoms): 25 to 176 s each on 16 vCPUs (AMD EPYC).", "structure search with the learned potential PET-MAD and D3 (224 atoms): 619 s on 16 vCPUs (AMD EPYC).", "r²SCAN+rVV10 single point of a slab in our DFT code, 2 runs (224 atoms): 133 to 274 s each on 16 vCPUs (AMD EPYC, Intel Xeon).", "r²SCAN+rVV10 single point of a slab in our DFT code, 3 runs (80 to 144 atoms): 44 to 122 s each on 8 vCPUs (AMD EPYC, Intel Xeon).", "potentials and band edges of a bulk crystal in our DFT code, in r²SCAN+rVV10, 2 runs (6 to 8 atoms): 6 to 7 s each on 16 vCPUs (AMD EPYC, Intel Xeon).", "r²SCAN+rVV10 relaxation of a slab in our DFT code (224 atoms): 481 s on 32 vCPUs (AMD EPYC).", "r²SCAN+rVV10 relaxation of a slab in our DFT code (80 atoms): 100 s on 16 vCPUs (Intel Xeon).", "HSE06 band edges of SnO₂, at listed points and over the zone, in our DFT code (6 atoms): 7 s on 16 vCPUs (AMD EPYC).", "HSE06 band edges of BaS₃, at listed points and over the zone, in our DFT code (8 atoms): 15 s on 16 vCPUs (AMD EPYC)."]}